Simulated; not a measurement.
{"series": "Local modes of v_O–H_i in monoclinic HfO₂, by charge", "what_changes": "the charge", "about": "These values are gathered from the members' own records, and the series may have further members that aren't given here. A pair of members is compared in the methods that have both. The methods disagree on it if two put it in opposite orders, each by more than any stated margin, and it's otherwise too close to tell if one is within that margin. Signs are counted likewise. A percentage is null where the mean size is within the margin. Agreement between methods doesn't show that they're right.", "quantities": [{"quantity": "the harmonic wavenumber of the highest local vibrational mode of the defect's light atoms and their neighbours, in cm⁻¹", "methods_and_checks": ["Plane-wave PAW DFT in VASP, by finite displacements, in cells of 64 to 224 sites. Each method relaxes the defect itself, on one fixed lattice. A mode counts as local only outside the host's phonon bands, so a defect with none may still vibrate faster than one whose mode lies in a gap between them. Another method's value is for the mode that is highest in r²SCAN, though it may not be that method's own highest. It's r²SCAN's value times their ratio, which may be from a smaller cell or fewer k-points. A small v is a vacancy. For modes of H, r²SCAN passed a check against 43 measured lines, mostly stretches, in Si, Ge, III–V and II–VI compounds and oxides. Taking the anharmonic fundamental where one is given, it was 3.3% off on average and 12% at worst, and its changes between defects in one host were 15% off, with the right sign in all 61 that were over 3%. Ten of those stretches have only a harmonic value, which was 5% too high on average. With the same anharmonic shifts, HSE06 was about 4% off (mostly too high), PBEsol 6% (mostly too low) and RPBE 3%."], "members": [{"member": "-2", "note": "In r²SCAN it lies 83% above the host's phonon bands. The light atom with the largest share is H (99%), which is nearest to Hf at 1.95 Å and Hf at 2.05 Å.", "r²SCAN": 1504.0, "HSE06": 1494.0, "PBEsol": 1445.0, "RPBE": 1488.0}, {"member": "-1", "note": "In r²SCAN it lies 81% above the host's phonon bands. The light atom with the largest share is H (99%), which is nearest to Hf at 1.97 Å and Hf at 2.11 Å.", "r²SCAN": 1485.0, "HSE06": 1470.0, "PBEsol": 1417.0, "RPBE": 1469.0}, {"member": "+1", "note": "In r²SCAN it lies 64% above the host's phonon bands. The light atom with the largest share is H (98%), which is nearest to Hf at 2.10 Å and Hf at 2.17 Å. The H is substitutional.", "r²SCAN": 1348.0, "HSE06": 1348.0, "PBEsol": 1320.0, "RPBE": 1371.0}], "agreement": {"margin": 10.0, "all methods": {"on_each_member's_sign": {"agree": 3, "disagree": 0}, "on_each_pair's_order": {"agree": 3, "disagree": 0}}, "HSE06 against r²SCAN": {"on_each_member's_sign": {"agree": 3, "disagree": 0}, "on_each_pair's_order": {"agree": 3, "disagree": 0}, "mean_difference": -8.33, "mean_absolute_difference_as_percent_of_the_mean_size": 0.6, "mean_absolute_difference_in_changes_between_members_as_percent_of_their_mean_size": 9.6}, "PBEsol against r²SCAN": {"on_each_member's_sign": {"agree": 3, "disagree": 0}, "on_each_pair's_order": {"agree": 3, "disagree": 0}, "mean_difference": -51.7, "mean_absolute_difference_as_percent_of_the_mean_size": 3.6, "mean_absolute_difference_in_changes_between_members_as_percent_of_their_mean_size": 25.6}, "RPBE against r²SCAN": {"on_each_member's_sign": {"agree": 3, "disagree": 0}, "on_each_pair's_order": {"agree": 3, "disagree": 0}, "mean_difference": -3.0, "mean_absolute_difference_as_percent_of_the_mean_size": 1.3, "mean_absolute_difference_in_changes_between_members_as_percent_of_their_mean_size": 25.0}}}]}